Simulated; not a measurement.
{"material": "Pnma NiSi(111) on F-43m CdSe(100)", "family": "metals on semiconductors and insulators", "design": {"substrate": "CdSe F-43m", "film": "NiSi", "fit": 1}, "method": "One abrupt interface between two stoichiometric slabs in vacuum, at 0 K, with the film strained to the substrate. Indices are on the axes of each space group's standard setting. Each crystal was relaxed beforehand in r²SCAN+rVV10 in VASP. The learned potential PET-MAD ranked its faces and endings, and with D3 chose the arrangement, and but for magnetic metals and some other magnets set the film's thinning and inner displacements and each slab's far face, which DFT holds as they are. r²SCAN+rVV10 in our DFT code (PAW, 480 eV, dipole correction) relaxed up to 6 Å on each side of the interface, and the same atoms of each slab alone, for up to three pairs of endings. The values are those of the pair with the highest work of separation less the cost of its two cuts, which is the potential's less what the bare slabs gain in DFT. Band edges are those of the unstrained bulk crystals in HSE06, plus any spin–orbit shift from r²SCAN in VASP, lined up by the atoms' potentials in each slab's middle, and followed to the interface along any field there.", "check_against_measurements": {"summary": "The barriers were compared with published measurements on 249 pairs, whatever face was measured and with a pair's two barriers related by its measured gap, and were 0.45 eV off for electrons and 0.53 for holes (root mean square), with the largest misses on wide gaps. Their differences between two substrates under one metal beat predicting none, though for electrons only narrowly without the gaps of over 5 eV, but those between two metals on one substrate didn't: they were 0.44 eV off against 0.38, though 70% of those measured at 0.2 eV or more had the right sign. The works were compared with those of 62 pairs, mostly from liquid drops on ceramics or glass and then raised by 28% (the median by which the solid metals' calculated surface energies exceed their liquids' measured surface tensions), and were 0.76 J/m² too high on average, most of all on nitrides, SiC and diamond, and their differences were worse than predicting none (1.04 against 0.54 J/m²). The dipole is unchecked. Where two metals' barriers were calculated to differ by 0.65 eV or more, the measured difference was typically a third of that, so a ranking of metals is the calculation's, and may not hold in real contacts. The 25 electron barriers that were calculated at 0.6 eV or less, with 1.5 eV or more for holes, were 0.5 eV too low on average. About a fifth of the library was added after this comparison: most of its magnets, ordered alloys and semimetals, every crystal of over 24 atoms, and those with Pr, Nd or a noble gas. Eleven electron barriers with those metals, seven of them Cr's, were then 0.77 eV off, or 0.43 without Cr on BN, which was 2.2 eV too low. Three more were stopped unfinished.", "properties": {"electron barrier": {"bar": "missed, with an error in a change of substrate of 0.63 eV, against a bar of 0.40 and 1.31 for predicting no change", "least_change_taken_as_resolved": "0.65 eV"}, "hole barrier": {"bar": "missed, with an error in a change of substrate of 0.80 eV, against a bar of 0.40 and 1.71 for predicting no change", "least_change_taken_as_resolved": "0.8 eV"}}, "failed": {"a barrier's change between two metals on one substrate": "an error of 0.44 eV, against a bar of 0.40 and 0.38 for predicting no change", "work of separation": "an error in a change of 1.04 J/m², against a bar of 0.45 and 0.54 for predicting no change"}}, "known_limit": "Against measurements of liquid metals on crystals with a gap, this method's works of separation did worse than predicting no change. They are those of ideal, clean faces, and can be many times the measured ones, above all on diamond, SiC and nitrides. Our DFT code often warns that a k-mesh, which is shifted off Γ, lacks the crystal's symmetry. For 107 bulk crystals with that warning, the HSE06 gaps were within 0.1 eV of VASP's. Its effect on the slabs is untested.", "warnings": ["CdSe's bare levels, and so the dipole, are those of its partly filled plane, and may be far from a real surface's.", "Nothing tests whether the two crystals would react, or whether this interface could be grown. Other faces, endings or oxygen contents can give very different values."], "caution": "Some of these results are doubtful; see the notes after them.", "substrate": {"formula": "CdSe", "space_group": "F-43m", "lattice_lengths_A": [6.111, 6.111, 6.111], "face": "(100)", "cells_in_the_ending": 2, "outer_planes_before_relaxing": "Cd, Se₂ at 1.5 Å", "hse06_gap_eV": 1.39, "r2scan_rvv10_gap_without_spin_orbit_coupling_eV": 1.01, "spin_orbit_coupling_included": true, "bare_ionisation_energy_eV": 5.83, "bare_electron_affinity_eV": 4.44}, "film": {"formula": "NiSi", "space_group": "Pnma", "lattice_lengths_A": [5.109, 3.329, 5.567], "face": "(111)", "cells_in_the_ending": 1, "outer_planes_before_relaxing": "Ni₂, NiSi at 1.1 Å, NiSi₂ at 1.4 Å, Si at 1.8 Å", "note": "The lattice lengths are the unstrained crystal's, and the bare levels the strained film's.", "bare_work_function_eV": 4.51}, "fit": "3 cells of NiSi(111) on 6 of CdSe(100), with [1-10] along [001], in 112.0 Å² and 216 atoms; the film is strained by +1.2% and −2.8% in the plane and +0.8% along its normal", "values": {"electron_barrier_eV": 0.07, "hole_barrier_eV": 1.32, "work_of_separation_J_per_m2": 1.22, "shortest_distance_across_A": 2.31, "interface_dipole_eV": 0.01}, "standard_errors": {"work_of_separation_J_per_m2": 0.14, "electron_barrier_eV": 0.23, "hole_barrier_eV": 0.23, "interface_dipole_eV": 0.8, "shortest_distance_across_A": 0.03}, "definitions": {"electron_barrier_eV": "The substrate's conduction edge less the Fermi level.", "hole_barrier_eV": "The Fermi level less the substrate's valence edge.", "work_of_separation_J_per_m2": "The energy to part the interface into two relaxed slabs, with the film still strained.", "shortest_distance_across_A": "The shortest distance between an atom of the substrate and one of the film.", "interface_dipole_eV": "How far joining raises the film's levels against the substrate's, from where a common vacuum level puts them.", "standard_errors": "Rough allowances for tied endings, a field in a slab, charge in r²SCAN's bands or a semimetal's gap on the k-mesh. They aren't statistical, and leave out the method's own error."}, "search": ["the learned potential PET-MAD, with D3's dispersion, relaxed 96 placings of 6 pairs of endings, and has a work of separation of 1.31 J/m² for this one", "CdSe(100) is made neutral by a partly filled outer plane, and ends, before relaxing and in 2 cells of its face, in Cd, Se₂ at 1.5 Å", "NiSi ends, before relaxing and in one cell of its face, in Ni₂, NiSi at 1.1 Å, NiSi₂ at 1.4 Å, Si at 1.8 Å"], "other_endings": ["in the same DFT with CdSe ending in Se, Cd₂ at 1.5 Å, which ranks 0.01 J/m² behind: electron barrier 0.31 eV, hole barrier 1.08 eV, dipole −1.54 eV and work of separation 1.50 J/m² (its joined cell's furthest atom, of Cd, moved 1.60 Å; less sure, for a rearranged joined cell)", "in the same DFT with CdSe ending in Se, Cd₂ at 1.5 Å and NiSi ending in Ni, NiSi at 0.8 Å, NiSi₂ at 1.2 Å, Si at 1.5 Å, which ranks 0.09 J/m² behind: electron barrier 0.25 eV, hole barrier 1.14 eV, dipole −1.20 eV and work of separation 1.33 J/m² (its joined cell's furthest atom, of Cd, moved 0.97 Å; less sure, for charge in r²SCAN's own bands)", "another pair of endings ties with the first, in this ranking or in the potential's alone, so its values could have come first"], "bonding": "shortest distance across 2.31 Å (Ni–Se, the film's atom first); contacts within 1.17 times their covalent radii and 0.7 Å of both atoms' shortest: Ni–Se 5.4 per nm² at 2.31–2.61 Å, Ni–Cd 6.2 per nm² at 2.65–2.99 Å, Si–Cd 3.6 per nm² at 2.68–2.94 Å", "structure": {"cell_A": [[4.321, 4.321, 0.0], [-12.963, 12.963, 0.0], [0.0, 0.0, 50.4]], "symbols": "Cd Se Se Cd Cd Se Se Cd Cd Se Se Cd Cd Se Se Cd Cd Se Se Cd Cd Se Se Cd Cd Se Se Cd Cd Se Se Cd Cd Se Se Cd Cd Se Se Cd Cd Se Se Cd Cd Se Se Cd Cd Se Se Cd Cd Se Se Cd Cd Se Se Cd Cd Se Se Cd Cd Se Se Cd Cd Se Se Cd Cd Se Se Cd Cd Se Se Cd Cd Se Se Cd Cd Se Se Cd Cd Se Se Cd Cd Se Se Cd Si Ni Si Si Ni Si Ni Ni Si Ni Si Si Ni Si Ni Ni Si Ni Si Si Ni Si Ni Ni Si Ni Si Si Ni Si Ni Ni Si Ni Si Si Ni Si Ni Ni Si Ni Si Si Ni Si Ni Ni Si Ni Si Si Ni Si Ni Ni Si Ni Si Si Ni Si Ni Ni Si Ni Si Si Ni Si Ni Ni Si Ni Si Si Ni Si Ni Ni Si Ni Si Si Ni Si Ni Ni Si Ni Si Si Ni Si Ni Ni Si Ni Si Si Ni Si Ni Ni Si Ni Si Si Ni Si Ni Ni Si Ni Si Si Ni Si Ni Ni", "substrate_atoms": 96, "positions_from_the_learned_potential_A": [[4.31, 4.31, 7.65], [1.87, 4.32, 7.77], [-1.88, 4.32, 7.77], [-2.16, 6.48, 9.32], [2.16, 6.48, 9.33], [-0.0, 2.15, 10.87], [-0.01, 6.5, 10.87], [-4.32, 4.32, 12.39], [0.0, 4.32, 12.39], [2.16, 4.32, 13.92], [-2.16, 4.32, 13.92], [2.16, 2.16, 15.45], [-2.16, 2.16, 15.45], [-0.0, 2.16, 16.97], [0.0, 6.48, 16.97], [-0.0, 0.0, 18.5], [-0.0, 4.32, 18.5], [2.16, 4.32, 20.03], [-2.16, 4.32, 20.03], [-2.16, 6.48, 21.56], [-2.16, 2.16, 21.56], [0.0, 2.16, 23.08], [0.0, 6.48, 23.08], [-0.0, 0.0, 24.61], [-0.0, 4.32, 24.61], [2.11, 4.24, 26.14], [-2.14, 4.37, 26.13], [1.9, 2.03, 27.59], [2.11, 6.48, 27.53], [-0.26, 1.71, 29.2], [0.07, 6.73, 29.23], [-0.15, 4.2, 29.92], [-0.01, 8.64, 7.65], [-2.45, 8.64, 7.77], [-6.21, 8.64, 7.77], [-6.49, 10.8, 9.32], [-2.17, 10.8, 9.33], [-4.33, 6.47, 10.87], [-4.33, 10.82, 10.87], [-8.64, 8.64, 12.39], [-4.32, 8.64, 12.39], [-2.16, 8.64, 13.92], [-6.48, 8.64, 13.92], [-2.16, 6.48, 15.45], [-6.48, 6.48, 15.45], [-4.32, 6.48, 16.97], [-4.32, 10.8, 16.97], [-4.32, 4.32, 18.5], [-4.32, 8.64, 18.5], [-2.16, 8.64, 20.03], [-6.48, 8.64, 20.03], [-6.48, 10.8, 21.56], [-6.48, 6.48, 21.56], [-4.32, 6.48, 23.08], [-4.32, 10.8, 23.08], [-4.32, 4.32, 24.61], [-4.32, 8.64, 24.61], [-2.17, 8.74, 26.1], [-6.47, 8.75, 26.12], [-1.99, 6.6, 27.58], [-6.47, 6.61, 27.61], [-4.22, 6.13, 28.91], [-4.15, 10.96, 29.3], [-3.92, 8.52, 30.04], [-4.33, 12.96, 7.65], [-6.77, 12.96, 7.77], [-10.53, 12.96, 7.77], [2.16, 2.16, 9.32], [-6.49, 15.12, 9.33], [-8.65, 10.79, 10.87], [-8.65, 15.14, 10.87], [-12.96, 12.96, 12.39], [-8.64, 12.96, 12.39], [-6.48, 12.96, 13.92], [-10.8, 12.96, 13.92], [-6.48, 10.8, 15.45], [-10.8, 10.8, 15.45], [-8.64, 10.8, 16.97], [-8.64, 15.12, 16.97], [-8.64, 8.64, 18.5], [-8.64, 12.96, 18.5], [-6.48, 12.96, 20.03], [-10.8, 12.96, 20.03], [-10.8, 15.12, 21.56], [-10.8, 10.8, 21.56], [-8.64, 10.8, 23.08], [-8.64, 15.12, 23.08], [-8.64, 8.64, 24.61], [-8.64, 12.96, 24.61], [-6.46, 13.04, 26.21], [-10.8, 12.78, 26.19], [-6.25, 10.88, 27.69], [-6.51, 15.02, 27.95], [-8.19, 10.5, 29.44], [-8.93, 15.11, 29.15], [-9.92, 12.73, 30.02], [-0.7, 0.81, 42.75], [-0.55, 3.06, 42.54], [-8.63, 14.71, 42.52], [0.41, 5.21, 42.46], [-11.88, 12.51, 42.23], [1.46, 1.84, 42.06], [3.1, 3.32, 41.36], [2.16, 5.8, 41.05], [-0.37, 2.95, 40.32], [-0.17, 5.24, 40.1], [-12.49, 12.76, 40.0], [-9.13, 14.56, 39.91], [1.61, 1.9, 39.7], [1.83, 4.18, 39.54], [-0.74, 1.31, 38.8], [-1.7, 3.79, 38.54], [0.07, 5.22, 37.82], [-9.79, 14.71, 37.61], [0.96, 2.02, 37.45], [-8.7, 16.85, 37.4], [2.05, 4.16, 37.24], [-2.05, 2.13, 37.02], [-0.27, 3.56, 36.3], [-11.32, 13.23, 36.05], [-9.56, 14.7, 35.35], [3.64, 4.02, 35.09], [1.42, 4.29, 34.94], [0.42, 1.8, 34.88], [-1.81, 2.11, 34.74], [-7.35, 15.9, 34.52], [0.22, 5.82, 33.78], [2.14, 2.53, 33.56], [3.85, 4.03, 32.77], [-0.17, 2.01, 32.65], [1.9, 6.58, 32.37], [1.0, 4.09, 32.34], [-11.45, 11.54, 32.26], [-11.27, 13.81, 32.05], [-9.56, 15.24, 31.41], [2.67, 4.91, 31.05], [-6.47, 12.33, 42.75], [-6.32, 14.58, 42.54], [-5.75, 8.95, 42.52], [-9.67, 12.41, 42.46], [-4.68, 11.07, 42.23], [-8.62, 9.04, 42.06], [-6.98, 10.52, 41.36], [-7.92, 13.0, 41.05], [-6.13, 14.47, 40.32], [-10.26, 12.45, 40.1], [-5.29, 11.32, 40.0], [-6.25, 8.8, 39.91], [-8.47, 9.1, 39.7], [-8.25, 11.38, 39.54], [-6.51, 12.84, 38.8], [-7.46, 15.32, 38.54], [-10.02, 12.42, 37.82], [-6.91, 8.94, 37.61], [-9.12, 9.22, 37.45], [-5.82, 11.09, 37.4], [-8.03, 11.36, 37.24], [-7.81, 13.65, 37.02], [-10.37, 10.76, 36.32], [-4.13, 11.78, 36.05], [-6.7, 8.9, 35.33], [-6.47, 11.19, 35.1], [-8.68, 11.49, 34.97], [-5.39, 13.3, 34.89], [-7.59, 13.62, 34.75], [-4.5, 10.11, 34.54], [-9.91, 13.04, 33.85], [-8.01, 9.69, 33.58], [-6.22, 11.14, 32.8], [-5.99, 13.44, 32.62], [-8.19, 13.75, 32.42], [-9.26, 11.23, 32.49], [-4.28, 10.02, 32.3], [-4.07, 12.33, 32.0], [-6.8, 9.46, 31.35], [-7.59, 11.9, 31.19], [-3.59, 6.57, 42.75], [-3.44, 8.82, 42.54], [-2.87, 3.19, 42.52], [-2.47, 10.97, 42.46], [-1.8, 5.31, 42.23], [-1.42, 7.6, 42.06], [-4.1, 4.76, 41.36], [-5.04, 7.24, 41.05], [-3.25, 8.71, 40.32], [-3.05, 11.01, 40.1], [-2.4, 5.56, 40.0], [0.95, 7.36, 39.91], [-1.27, 7.66, 39.7], [-5.37, 5.62, 39.54], [-3.63, 7.07, 38.8], [-4.58, 9.55, 38.54], [-2.81, 10.98, 37.82], [0.29, 7.5, 37.61], [-1.92, 7.78, 37.45], [-2.94, 5.33, 37.4], [-5.15, 5.6, 37.24], [-4.93, 7.89, 37.02], [-3.17, 9.31, 36.31], [-1.24, 6.04, 36.04], [0.53, 7.47, 35.32], [-3.59, 5.44, 35.09], [-1.49, 10.02, 34.94], [-2.52, 7.54, 34.87], [-4.73, 7.84, 34.73], [-1.58, 4.4, 34.54], [-7.08, 7.22, 33.83], [-0.8, 8.25, 33.57], [-3.36, 5.33, 32.76], [-3.13, 7.7, 32.61], [-5.45, 7.95, 32.39], [-2.02, 9.78, 32.38], [-1.32, 4.3, 32.33], [-1.24, 6.55, 32.07], [0.4, 7.91, 31.33], [-4.66, 6.19, 31.17]], "relaxed_positions_A": [[4.31, 4.31, 7.65], [1.87, 4.32, 7.77], [-1.88, 4.32, 7.77], [-2.16, 6.48, 9.32], [2.16, 6.48, 9.33], [-0.0, 2.15, 10.87], [-0.01, 6.5, 10.87], [-4.32, 4.32, 12.39], [0.0, 4.32, 12.39], [2.16, 4.32, 13.92], [-2.16, 4.32, 13.92], [2.16, 2.16, 15.45], [-2.16, 2.16, 15.45], [0.0, 2.16, 16.97], [0.0, 6.48, 16.97], [0.0, 0.0, 18.5], [0.0, 4.32, 18.5], [2.16, 4.32, 20.03], [-2.16, 4.32, 20.03], [-2.16, 6.48, 21.56], [-2.16, 2.16, 21.56], [0.0, 2.16, 23.08], [0.0, 6.48, 23.08], [0.0, 0.0, 24.61], [0.0, 4.32, 24.61], [2.11, 4.24, 26.12], [-2.13, 4.39, 26.12], [1.9, 2.02, 27.57], [2.12, 6.49, 27.52], [-0.25, 1.69, 29.17], [0.08, 6.72, 29.24], [-0.19, 4.18, 29.94], [-0.01, 8.64, 7.65], [-2.45, 8.64, 7.77], [-6.21, 8.64, 7.77], [-6.49, 10.8, 9.32], [-2.17, 10.8, 9.33], [-4.33, 6.47, 10.87], [-4.33, 10.82, 10.87], [-8.64, 8.64, 12.39], [-4.32, 8.64, 12.39], [-2.16, 8.64, 13.92], [-6.48, 8.64, 13.92], [-2.16, 6.48, 15.45], [-6.48, 6.48, 15.45], [-4.32, 6.48, 16.97], [-4.32, 10.8, 16.97], [-4.32, 4.32, 18.5], [-4.32, 8.64, 18.5], [-2.16, 8.64, 20.03], [-6.48, 8.64, 20.03], [-6.48, 10.8, 21.56], [-6.48, 6.48, 21.56], [-4.32, 6.48, 23.08], [-4.32, 10.8, 23.08], [-4.32, 4.32, 24.61], [-4.32, 8.64, 24.61], [-2.16, 8.74, 26.09], [-6.46, 8.77, 26.1], [-1.99, 6.61, 27.6], [-6.46, 6.62, 27.59], [-4.22, 6.17, 28.91], [-4.16, 11.02, 29.23], [-4.01, 8.58, 30.09], [-4.33, 12.96, 7.65], [-6.77, 12.96, 7.77], [-10.53, 12.96, 7.77], [2.16, 2.16, 9.32], [-6.49, 15.12, 9.33], [-8.65, 10.79, 10.87], [-8.65, 15.14, 10.87], [-12.96, 12.96, 12.39], [-8.64, 12.96, 12.39], [-6.48, 12.96, 13.92], [-10.8, 12.96, 13.92], [-6.48, 10.8, 15.45], [-10.8, 10.8, 15.45], [-8.64, 10.8, 16.97], [-8.64, 15.12, 16.97], [-8.64, 8.64, 18.5], [-8.64, 12.96, 18.5], [-6.48, 12.96, 20.03], [-10.8, 12.96, 20.03], [-10.8, 15.12, 21.56], [-10.8, 10.8, 21.56], [-8.64, 10.8, 23.08], [-8.64, 15.12, 23.08], [-8.64, 8.64, 24.61], [-8.64, 12.96, 24.61], [-6.47, 13.08, 26.19], [-10.81, 12.77, 26.17], [-6.27, 10.92, 27.66], [-6.5, 15.03, 28.0], [-8.17, 10.47, 29.43], [-8.96, 15.15, 29.18], [-9.91, 12.71, 30.02], [-0.73, 0.81, 42.79], [-0.58, 3.06, 42.57], [-8.65, 14.72, 42.55], [0.39, 5.21, 42.5], [-11.91, 12.51, 42.26], [1.44, 1.85, 42.09], [3.08, 3.32, 41.39], [2.14, 5.8, 41.09], [-0.4, 2.95, 40.36], [-0.2, 5.25, 40.13], [-12.51, 12.76, 40.03], [-9.16, 14.57, 39.94], [1.59, 1.9, 39.73], [1.81, 4.18, 39.57], [-0.77, 1.32, 38.83], [-1.72, 3.8, 38.58], [0.04, 5.22, 37.86], [-9.82, 14.71, 37.64], [0.94, 2.02, 37.49], [-8.73, 16.86, 37.43], [2.03, 4.16, 37.28], [-2.07, 2.13, 37.06], [-0.29, 3.56, 36.33], [-11.33, 13.23, 36.09], [-9.56, 14.69, 35.36], [3.63, 4.03, 35.11], [1.41, 4.29, 34.96], [0.42, 1.81, 34.91], [-1.81, 2.12, 34.76], [-7.35, 15.92, 34.53], [0.23, 5.84, 33.78], [2.14, 2.54, 33.59], [3.88, 4.0, 32.79], [-0.16, 2.0, 32.7], [1.93, 6.56, 32.35], [1.0, 4.09, 32.33], [-11.43, 11.51, 32.3], [-11.28, 13.81, 32.05], [-9.56, 15.22, 31.44], [2.71, 4.88, 31.06], [-6.49, 12.34, 42.79], [-6.34, 14.58, 42.57], [-5.77, 8.95, 42.55], [-9.69, 12.41, 42.5], [-4.71, 11.07, 42.26], [-8.65, 9.05, 42.09], [-7.01, 10.52, 41.39], [-7.94, 13.01, 41.09], [-6.16, 14.47, 40.36], [-10.28, 12.45, 40.13], [-5.31, 11.32, 40.03], [-6.28, 8.81, 39.94], [-8.49, 9.1, 39.73], [-8.27, 11.38, 39.57], [-6.53, 12.84, 38.83], [-7.48, 15.32, 38.58], [-10.04, 12.42, 37.86], [-6.94, 8.95, 37.64], [-9.14, 9.22, 37.49], [-5.85, 11.1, 37.43], [-8.06, 11.37, 37.28], [-7.83, 13.66, 37.06], [-10.38, 10.76, 36.34], [-4.14, 11.79, 36.09], [-6.71, 8.9, 35.36], [-6.48, 11.21, 35.12], [-8.69, 11.5, 34.99], [-5.39, 13.3, 34.91], [-7.59, 13.63, 34.77], [-4.52, 10.13, 34.59], [-9.89, 13.05, 33.84], [-8.01, 9.69, 33.61], [-6.22, 11.12, 32.8], [-5.96, 13.43, 32.64], [-8.16, 13.72, 32.4], [-9.24, 11.22, 32.46], [-4.27, 9.98, 32.38], [-4.06, 12.29, 32.0], [-6.79, 9.44, 31.38], [-7.57, 11.88, 31.17], [-3.61, 6.57, 42.79], [-3.46, 8.82, 42.57], [-2.89, 3.19, 42.55], [-2.49, 10.97, 42.5], [-1.82, 5.31, 42.26], [-1.44, 7.61, 42.09], [-4.13, 4.76, 41.39], [-5.06, 7.24, 41.09], [-3.28, 8.71, 40.36], [-3.08, 11.01, 40.13], [-2.43, 5.56, 40.03], [0.93, 7.37, 39.94], [-1.29, 7.66, 39.73], [-5.39, 5.62, 39.57], [-3.65, 7.08, 38.83], [-4.6, 9.56, 38.58], [-2.84, 10.98, 37.86], [0.27, 7.51, 37.64], [-1.94, 7.78, 37.49], [-2.97, 5.33, 37.43], [-5.18, 5.6, 37.28], [-4.95, 7.89, 37.06], [-3.18, 9.32, 36.34], [-1.25, 6.04, 36.07], [0.53, 7.48, 35.35], [-3.59, 5.45, 35.1], [-1.48, 10.01, 34.97], [-2.52, 7.55, 34.89], [-4.74, 7.86, 34.74], [-1.59, 4.41, 34.56], [-7.08, 7.21, 33.86], [-0.79, 8.25, 33.59], [-3.35, 5.31, 32.75], [-3.13, 7.69, 32.64], [-5.45, 7.92, 32.4], [-2.03, 9.76, 32.37], [-1.29, 4.28, 32.35], [-1.26, 6.55, 32.09], [0.41, 7.88, 31.35], [-4.67, 6.19, 31.17]], "largest_force_eV_per_A": 0.027}, "notes_on_the_results": {"warnings": ["The Fermi level has reached r²SCAN's own conduction band, whose carriers hold it back, so the barriers are less sure. The edges are read just behind the relaxed atoms.", "The joined cell has rearranged, moving an atom of Cd in CdSe by 1.5 Å, and another search could end elsewhere.", "Alone, the slab of CdSe has rearranged, moving an atom of Cd by 1.4 Å. Its bare levels are that slab's, and the work is measured against it."]}, "run_times": ["structure search with the learned potential PET-MAD and D3 (216 atoms): 611 s on 16 vCPUs (Intel Xeon).", "r²SCAN+rVV10 potentials and edges of a bulk crystal in our DFT code (2 atoms): 6 s on 16 vCPUs (Intel Xeon).", "HSE06 band edges of a bulk crystal in our DFT code (2 atoms): 11 s on 16 vCPUs (Intel Xeon).", "r²SCAN+rVV10 relaxation of a slab in our DFT code, 7 runs (96 to 216 atoms): 246 to 3,020 s each on 16 vCPUs (AMD EPYC, Intel Xeon).", "r²SCAN+rVV10 single point of a slab in our DFT code, 3 runs (216 atoms): 319 to 458 s each on 60 vCPUs (AMD EPYC).", "r²SCAN+rVV10 single point of a slab in our DFT code, 4 runs (96 to 120 atoms): 153 to 324 s each on 16 vCPUs (AMD EPYC, Intel Xeon)."]}